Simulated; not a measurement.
{"series": "The slip by 1/2[1 -1 0] on (1 1 1) in fluorite-type CoSi2, by normal strain", "what_changes": "the normal strain", "about": "These values are gathered from the members' own records, and the series may have further members that aren't given here. A pair of members is compared in the methods that have both. The methods disagree on it if two put it in opposite orders, each by more than any stated margin, and it's otherwise too close to tell if one is within that margin. Signs are counted likewise. A percentage is null where the mean size is within the margin. Agreement between methods doesn't show that they're right.", "quantities": [{"quantity": "the highest energy on the straight path, in mJ/m²", "methods_and_checks": [{"for": ["−3% of normal strain", "+3% of normal strain"], "about": "r²SCAN relaxed a member in the DFT code, with plane waves and PAW, and any other functional is a single point on that structure, scaled to its own volume but for HSE06 and TASK. The strain lies along the normal, with the plane's lattice held. Every functional's energy is at r²SCAN's constant normal stress, and counts the work done against that, which is most of the strain's effect, so their agreement on it says little. The energy of slip hasn't been checked against measurements. The effect of strain or of carriers hasn't been checked against measurements."}, {"for": ["none"], "about": "r²SCAN relaxed a member in the DFT code, with plane waves and PAW, and any other functional is a single point on that structure, scaled to its own volume but for HSE06 and TASK. The energy of slip hasn't been checked against measurements."}], "members": [{"member": "−3% of normal strain", "r2SCAN": 1865.0, "PBEsol": 1777.0, "RPBE": 1558.0, "LDA": 1905.0}, {"member": "none", "r2SCAN": 1914.0, "PBEsol": 1857.0, "RPBE": 1605.0, "LDA": 1967.0}, {"member": "+3% of normal strain", "r2SCAN": 1723.0, "PBEsol": 1700.0, "RPBE": 1364.0, "LDA": 1762.0}], "agreement": {"margin": 5.0, "all methods": {"on_each_member's_sign": {"agree": 3, "disagree": 0}, "on_each_pair's_order": {"agree": 3, "disagree": 0}}, "PBEsol against r2SCAN": {"on_each_member's_sign": {"agree": 3, "disagree": 0}, "on_each_pair's_order": {"agree": 3, "disagree": 0}, "mean_difference": -56.0, "mean_absolute_difference_as_percent_of_the_mean_size": 3.1, "mean_absolute_difference_in_changes_between_members_as_percent_of_their_mean_size": 34.0}, "RPBE against r2SCAN": {"on_each_member's_sign": {"agree": 3, "disagree": 0}, "on_each_pair's_order": {"agree": 3, "disagree": 0}, "mean_difference": -325.0, "mean_absolute_difference_as_percent_of_the_mean_size": 17.7, "mean_absolute_difference_in_changes_between_members_as_percent_of_their_mean_size": 27.2}, "LDA against r2SCAN": {"on_each_member's_sign": {"agree": 3, "disagree": 0}, "on_each_pair's_order": {"agree": 3, "disagree": 0}, "mean_difference": 44.0, "mean_absolute_difference_as_percent_of_the_mean_size": 2.4, "mean_absolute_difference_in_changes_between_members_as_percent_of_their_mean_size": 7.3}}}, {"quantity": "the highest energy on the path that relaxes sideways, in mJ/m²", "methods_and_checks": [{"for": ["−3% of normal strain", "+3% of normal strain"], "about": "r²SCAN relaxed a member in the DFT code, with plane waves and PAW, and any other functional is a single point on that structure, scaled to its own volume but for HSE06 and TASK. The strain lies along the normal, with the plane's lattice held. Every functional's energy is at r²SCAN's constant normal stress, and counts the work done against that, which is most of the strain's effect, so their agreement on it says little. The energy of slip hasn't been checked against measurements. The effect of strain or of carriers hasn't been checked against measurements."}, {"for": ["none"], "about": "r²SCAN relaxed a member in the DFT code, with plane waves and PAW, and any other functional is a single point on that structure, scaled to its own volume but for HSE06 and TASK. The energy of slip hasn't been checked against measurements."}], "members": [{"member": "−3% of normal strain", "r2SCAN": 1412.0, "PBEsol": 1184.0, "RPBE": 1117.0, "LDA": 1312.0}, {"member": "none", "r2SCAN": 1620.0, "PBEsol": 1419.0, "RPBE": 1318.0, "LDA": 1539.0}, {"member": "+3% of normal strain", "r2SCAN": 1716.0, "PBEsol": 1572.0, "RPBE": 1425.0, "LDA": 1684.0}], "agreement": {"margin": 5.0, "all methods": {"on_each_member's_sign": {"agree": 3, "disagree": 0}, "on_each_pair's_order": {"agree": 3, "disagree": 0}}, "PBEsol against r2SCAN": {"on_each_member's_sign": {"agree": 3, "disagree": 0}, "on_each_pair's_order": {"agree": 3, "disagree": 0}, "mean_difference": -191.0, "mean_absolute_difference_as_percent_of_the_mean_size": 12.1, "mean_absolute_difference_in_changes_between_members_as_percent_of_their_mean_size": 27.6}, "RPBE against r2SCAN": {"on_each_member's_sign": {"agree": 3, "disagree": 0}, "on_each_pair's_order": {"agree": 3, "disagree": 0}, "mean_difference": -296.0, "mean_absolute_difference_as_percent_of_the_mean_size": 18.7, "mean_absolute_difference_in_changes_between_members_as_percent_of_their_mean_size": 3.6}, "LDA against r2SCAN": {"on_each_member's_sign": {"agree": 3, "disagree": 0}, "on_each_pair's_order": {"agree": 3, "disagree": 0}, "mean_difference": -71.0, "mean_absolute_difference_as_percent_of_the_mean_size": 4.5, "mean_absolute_difference_in_changes_between_members_as_percent_of_their_mean_size": 22.4}}}]}